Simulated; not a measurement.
{"capacitor": "A film of wurtzite Al₀.₆₇Sc₀.₃₃N (0001), 8 cation planes thick, at the polar bulk's lattice, between Ir-ended IrAl(001) electrodes, polarised upwards, with one N moved from the film's outermost layer into the electrode at the top face", "model": "It's a periodic stack at 0 K, which starts as one domain with abrupt, coherent interfaces, though the search may move their outermost anions. One slab of the electrode joins the film's top to the next image's bottom, which shorts the capacitor. The cell's area is 82.9 Å², each plane has 9 of the film's cations, and the electrodes are strained onto it. The alloy is one ordered arrangement, with the same composition in every layer, and its rarer cations in zigzag chains of neighbours across the film, so its gap can differ from a random alloy's. Unless a change is named, the film starts stoichiometric, in whole bilayers. Polarisation is counted from the flat, layered form's, so it points to the metal-polar face.", "method": "Plane-wave PAW DFT in VASP 6.6.1 at 520 eV, with 3 irreducible k-points, Gaussian smearing of 0.15 eV and no spin. For each face the learned potential PET-MAD proposed structures, from a basin-hopping search of the registry and the outermost atoms' places, at one orientation of the electrode. Where it found several low ones, they were ranked by three DFT steps each, in a film of 6 cation planes whose middle was held as in the bulk. The whole stack's atoms and its third cell vector were then relaxed in r²SCAN+rVV10, with PET-MAD proposing the steps. Every other method is a single point on that structure. In that relaxed stack PET-MAD tried 9 anions to take and 24 places for the atom. After three DFT steps its best starts had 0.00 eV and 0.22 eV over the one that was relaxed in r²SCAN+rVV10, as a neutral cell. The defect repeats every 83 Å² (1.2×10¹⁴ cm⁻²), with its nearest image 5.6 Å away. A defect can trade electrons with the electrodes, and a charged one is then a sheet of charge, which can cost more than a dilute one would. No atom enters or leaves the cell. Where atoms took each other's sites, the defect is given where it ended. The emptied site is carried with the cation planes beside it. The bands' shifts are those of the electrostatic potential at the cations. A barrier is the distance from the Fermi level to the film's band edge, extrapolated to its outermost cations along the straight line of the electrostatic potential at its middle's atoms, whose slope is the field. In a polar (001) fluorite that line is fitted with a tail from each face, which falls to 31% a plane, so its field is the one that the middle would have without the faces' distortions. r²SCAN+rVV10's edges are those of a crystal that repeats the film's middle, on a Γ-centred mesh and without spin–orbit coupling. A layer's offset is null where it lacks a fifth or more of the bulk's anions.", "known_errors": "These energies have no measured values to be checked against. Faces of nearly the same energy can have very different barriers, and the search can miss a lower one. Between HfO₂, Hf₀.₅Zr₀.₅O₂ and ZrO₂ on one electrode, beyond the usual shift between those films, 30% of the barriers differed by over 0.25 eV (14% of their mean), and the worst by 2.5 eV, which can reverse the change on switching. So such a difference may come from the face that was found, and not from the film or electrode.", "numerical_checks": "The relaxation took 5 DFT points, and left a largest force of 0.022 eV/Å. A single point with spin ended with no moment over 0.05 µB.", "doubts": ["The electrode is strained by up to 5.7%."], "the_film's_bulk": {"lattice": "stress-free", "atoms_in_its_cell": 12, "that_cell's_r²SCAN+rVV10_edges_A": [5.636, 5.657, 4.96], "angles_deg": [90.0, 90.0, 119.9], "gaps_eV": {"r²SCAN+rVV10": 3.28, "PBEsol": 2.8, "LDA": 2.75, "RPBE": 2.94, "TASK": 3.93, "HSE06": 4.2}, "the_polar_phase's_r²SCAN+rVV10_polarisation_across_the_film_uC_per_cm2": 106.3, "its_PBEsol_optical_permittivity": 5.7}, "the_electrodes": {"crystal": "CsCl-type IrAl", "face": "Ir-ended IrAl(001)", "r²SCAN+rVV10_bulk_a_b_c_A": [2.99, 2.99, 2.99], "principal_strains_to_fit_the_film_percent": [-1.6, -5.7], "atomic_planes": 7, "atoms_in_its_first_plane": {"Ir": 10}}, "energy_to_make_it_eV": {"r²SCAN+rVV10": 4.16, "PBEsol": 3.67, "LDA": 3.99, "RPBE": 2.76, "the_methods_agree_in_sign": "yes", "PBEsol_on_a_finer_k-mesh": 3.61}, "without_the_defect": {"outcome": "It stays polar, with 97% of the bulk's polarisation across its middle.", "r²SCAN+rVV10_barriers_at_the_bottom_and_top_eV": {"for_electrons": [1.73, 1.27], "for_holes": [1.45, 1.91]}, "r²SCAN+rVV10_upward_field_MV_per_cm": -2.7}, "r²SCAN+rVV10_surroundings": {"the_emptied_site": {"height_above_the_bottom_cation_plane_A": 17.01, "its_nearest_atoms_before_A": "Al 1.90; Al 1.91; Al 1.97; Sc 2.15; Ir 2.44", "and_after_A": "Ir 1.88; Al 2.01; Al 2.08; Sc 2.21; Al 2.78"}, "the_moved_or_added_atom": {"height_above_the_bottom_cation_plane_A": 20.93, "its_nearest_atoms_A": "Al 1.96; Al 1.98; Al 2.01; Al 2.01; Ir 2.06; Ir 2.07", "Bader_charge_e": -2.0, "depth_past_the_electrode's_first_plane_of_metal_A": 1.39}, "electrons_that_the_electrode's_own_atoms_gain_at_the_bottom_and_top_by_Bader": [-0.06, -0.53], "cation_planes_from_the_bottom": {"height_A": [0.0, 2.48, 4.95, 7.43, 9.89, 12.36, 14.82, 17.48], "cations'_offset_above_their_layer's_anions_A": [0.43, 0.49, 0.49, 0.49, 0.48, 0.49, 0.48, 0.62], "that_offset_in_the_bulk_A": [0.5, 0.5, 0.5, 0.5, 0.5, 0.5, 0.5, 0.5], "states_at_the_Fermi_level_per_eV_and_cation": [0.023, 0.0025, 0.0003, 7.1e-05, 0.00016, 0.0014, 0.012, 0.048], "cations'_mean_Bader_charge_e": [2.21, 2.23, 2.23, 2.23, 2.23, 2.22, 2.22, 2.12], "that_offset_without_the_defect_A": [0.44, 0.49, 0.49, 0.49, 0.49, 0.49, 0.48, 0.52], "the_defect's_shift_of_the_bands_against_the_Fermi_level_eV": [0.02, 0.02, 0.0, -0.01, 0.03, 0.06, 0.03, 0.1]}}, "r²SCAN+rVV10_structure": {"formula": "Sc24N72Al78Ir40", "cell_A": [[5.636, 0.0, 0.0], [-2.818, 14.715, 0.0], [-1.442, -3.19, 31.313]], "only_these_atoms_are_printed": "those within 4.5 Å of the defect", "the_emptied_site_x_y_z_A": [2.85, 11.43, 17.01], "atoms_x_y_z_A": "N -1.02 11.53 14.20; N 1.79 12.89 14.22; Al 2.80 11.36 14.23; N 2.06 9.68 14.33; Sc -0.06 9.68 14.59; Al 0.00 12.97 14.81; Al 2.82 8.03 14.95; Sc 2.74 14.57 15.01; N -0.21 9.68 16.58; N 0.10 12.85 16.63; N 2.86 7.94 16.92; N 2.67 14.56 17.22; Al -0.79 11.32 17.24; Al -0.91 8.09 17.33; Sc -0.80 14.60 17.40; Sc 1.66 9.64 17.52; Al 1.62 12.96 17.71; Ir 3.11 11.39 18.88; Ir 3.14 8.23 19.50; Ir 0.30 11.27 19.54; Ir -2.58 14.21 19.54; Ir 0.33 8.24 19.58; Ir 0.30 14.12 19.72; N 3.11 11.16 20.93; Al 1.72 9.78 20.97; Al -1.11 9.78 20.98; Al -1.16 12.63 21.06; Al 1.73 12.61 21.10; Ir 3.12 8.31 22.68; Ir -2.53 14.12 22.71; Ir 0.29 8.30 22.71; Ir 0.29 11.22 22.76; Ir 0.28 14.14 22.76; Ir 3.11 11.22 22.99; Al 1.67 9.72 24.29; Al -1.09 9.72 24.30; Al 1.68 12.71 24.32; Al -1.10 12.71 24.32"}, "run_times": ["r²SCAN+rVV10 relaxation of the film's bulk crystal in VASP (12 atoms): 1,844 s on 32 vCPUs (AMD EPYC).", "r²SCAN+rVV10, PBEsol, LDA, RPBE, TASK band edges of the film's bulk crystal in VASP (12 atoms): 82 s on 32 vCPUs (Intel Xeon).", "HSE06 band edges of the film's bulk crystal in VASP (12 atoms): 927 s on 32 vCPUs (AMD EPYC).", "r²SCAN+rVV10 Berry phases and PBEsol optical permittivity of the film's bulk crystal in VASP (12 atoms): 672 s on 32 vCPUs (AMD EPYC).", "r²SCAN+rVV10 relaxation of an electrode's bulk crystal in VASP (2 atoms): 121 s on 16 vCPUs (AMD EPYC).", "search for an interface's structure with the learned potential PET-MAD, 2 runs (142 atoms): 900 to 1,120 s each on 32 vCPUs (AMD EPYC).", "first relaxation of a capacitor with the learned potential PET-MAD, 5 runs (178 to 214 atoms): 17 to 21 s each on 8 vCPUs (AMD EPYC).", "r²SCAN+rVV10 relaxation of a capacitor in VASP, with steps from PET-MAD, 8 runs (178 to 214 atoms): 2,209 to 7,379 s each on 32 vCPUs (AMD EPYC, Intel Xeon).", "search for a defect's site with the learned potential PET-MAD (214 atoms): 480 s on 32 vCPUs (Intel Xeon).", "r²SCAN+rVV10 single point of a capacitor in VASP, with Bader charges by critic2, 2 runs (214 atoms): 2,323 to 2,468 s each on 32 vCPUs (AMD EPYC, Intel Xeon).", "PBEsol, LDA, RPBE single points of a capacitor in VASP, 2 runs (214 atoms): 2,344 to 3,365 s each on 32 vCPUs (AMD EPYC).", "PBEsol single point of a capacitor in VASP, 2 runs (214 atoms): 1,600 to 1,726 s each on 32 vCPUs (AMD EPYC, Intel Xeon).", "r²SCAN+rVV10 single point of a capacitor with spin in VASP, 2 runs (214 atoms): 3,673 to 4,470 s each on 32 vCPUs (AMD EPYC, Intel Xeon).", "TASK single point of a capacitor in VASP (214 atoms): 2,828 s on 32 vCPUs (AMD EPYC).", "r²SCAN+rVV10 band edges and Berry phase of a crystal that repeats the film's middle in VASP (12 atoms): 125 s on 32 vCPUs (AMD EPYC)."]}